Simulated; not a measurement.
{"title": "Electromigration barriers: the Rh interstitial in Rh2Si", "crystal": {"formula": "Rh2Si", "structure": "space group Pnma", "space group": "Pnma (62)", "r²SCAN conventional cell's edges in Å, and its angles": [5.46, 3.923, 7.362, 90.0, 90.0, 90.0]}, "method": "Plane-wave PAW DFT in our DFT code, in a periodic cell of 96 sites, at the perfect crystal's lattice at 0 K, with no spin–orbit coupling or zero-point energy. The learned potential PET-MAD proposed the starting structures, and gives none of the values. Structures and vibrations are r²SCAN's, without spin, with 0.25 eV of Gaussian smearing and k-points about 0.23 Å⁻¹ apart. Energies are single points on an interpolated mesh that is three times as fine, extrapolated from 0.15 eV of smearing to none, each with a search for lower electronic and magnetic states at 0.40 Å⁻¹. PBEsol and RPBE take those structures, scaled to their own volumes of the crystal. The smooth cutoff's middle is 450 eV in r²SCAN and 360 eV in the others. Each energy is corrected to zero pressure, by r²SCAN's stress and bulk modulus. The vibrations of form 2 and form 3 were run separately, in 22 minutes on an H100, and aren't among its listed runs.", "lab_check": "This method missed its lab check. The main method differed from the measured values of 12 energies of vacancies' formation and migration by 12% on average; 5 elements' activation energies of self-diffusion by 3% on average; 5 elements' diffusion coefficients at high temperatures by a factor of 6.9 on average (all too low); 7 tracers' activation energies in compounds by 27% on average (5 too high); and 4 tracers' diffusion coefficients in compounds by a factor of 110 on average (all too low). Those are in Al, Co, Cu, Mo, MoSi2, Ni2Si, Ni3Al, NiAl, TiAl and W, and we found no firm value for Ru, Rh or Ir. Only the compounds' tracers were outside our limits. Compounds were taken as exactly stoichiometric, though a slight excess of one element can move their energies by more than these misses.", "our_tests": "In r²SCAN, in five or six crystals of high symmetry, cells of over twice the size moved 24 single defects' formation energies by 2% on average (0.13 eV at most), and 10 vacancies' barriers by 2% (0.08 eV). One of those cells' 9 searches for an interstitial missed its lowest form, by 0.2 eV. Denser k-points moved such energies by under 1% on average, and prefactors by up to threefold. A second search, on another potential, repeated 20 of 20 defects' barriers, and VASP's single points differed on 13 by under 1% on average (0.04 eV at most). A search can still miss a lower form or route. ", "about": "As this defect travels it carries 1 Rh atom with it. A migration barrier is the highest saddle of the lowest route found on which the defect advances without end, over the lowest form that has the same atoms, which needn't lie on that route. How much it carries depends on its number too, so the activation energy adds its formation energy, with atoms taken from or given to the bulk. That is an effective energy at 300 °C, with the chemical potentials that the bulk's single defects set at the exact composition. Rates are from classical harmonic transition-state theory, with the forms in equilibrium with each other, and are poor for barriers under about 0.15 eV. All methods use r²SCAN's vibrations of all the free atoms, in which any mode under 1.0 THz counts as that, but for a saddle's unstable one. Diffusion is that of a walk on the listed hops. A hop with no prefactor of its own takes that of r²SCAN's limiting one, and a form with no vibrations of its own takes the entropy of r²SCAN's lowest. The walk's count of parallel paths can be threefold off. The temperatures stand for a working chip, an accelerated test and the hottest step in making its wiring, at zero pressure. The current's force isn't calculated here. Lengths are in Å, volumes in Å³, charges in e and moments in μB. Bader charges are rough, and are left out where the program found their basins unstable.", "search": {"about": "The potential tried the extra atom's hops, alone and in exchange with a neighbour. The defect could have at most two further misplaced atoms or empty sites, within about 5 Å. It sought no saddle over 7 eV. r²SCAN screened the likely hops by single points, and refined the lowest routes by climbing-image elastic bands.", "on the potential": {"forms": 5, "elastic bands": 147}, "in r²SCAN": {"single points": 19, "relaxations": 6, "elastic bands": 10}}, "effective formation energy of its lowest form, eV": {"r²SCAN": 4.14, "PBEsol": 4.32, "RPBE": 3.81, "spread": "0.51 eV, or 13% of their mean size"}, "supercell": [[-10.9202, 0.0, 0.0], [-5.4601, -7.8453, -7.3621], [5.4601, -7.8453, 7.3621]], "perfect crystal, in r²SCAN": {"Si": {"mean Bader charge": 1.01, "mean Bader volume": 9.3}, "Rh": {"mean Bader charge": -0.51, "mean Bader volume": 15.1}}, "forms, with energies over each method's lowest": [{"form": 1, "energy, eV": {"r²SCAN": 0.0, "PBEsol": 0.0, "RPBE": 0.0}, "in r²SCAN": {"parts": [{"part": "Rh interstitial", "neighbours": {"Si": "1 at 2.21, 2 at 2.40", "Rh": "1 at 2.30, 1 at 2.39, 2 at 2.60"}, "Bader charge": -0.87, "Bader volume": 14.9}], "other atoms far off any site, with that distance": [["Rh", 0.79], ["Rh", 0.73]], "structure": {"elements, in order": "Si32Rh65", "positions": [[-4.165, -8.7746, 4.4695], [-3.8242, -10.7874, 0.5924], [-7.0431, -1.0021, -0.8134], [-1.2569, -6.8438, 2.8796], [-4.2728, -4.9026, 4.4794], [-4.0034, -6.8083, 0.78], [-6.9344, -12.7398, -0.7966], [-6.7495, -10.7873, -4.3018], [-9.7329, -8.8267, -2.8826], [-4.0588, -2.942, 0.8468], [-6.9343, -8.8348, -0.7966], [-6.7169, -6.8856, -4.4826], [-9.625, -4.9546, -2.8927], [-4.0034, -14.7664, 0.7799], [-7.043, -4.8818, -0.8134], [-7.0863, -10.7873, 2.5352], [1.2532, -8.8076, 4.5197], [-9.5088, -10.7873, 0.7774], [-1.547, -1.0159, -0.7203], [-6.6496, -6.894, 2.904], [1.279, -4.929, 4.4501], [-9.3977, -6.8486, 0.7936], [-1.5016, -12.788, -0.7957], [-12.1253, -10.7873, -4.4102], [-4.181, -8.8003, -2.912], [-9.1606, -2.942, 0.7131], [-1.5018, -8.7867, -0.7956], [-12.1096, -6.8352, -4.4581], [-4.2069, -4.9217, -2.8424], [-9.3976, -14.7261, 0.7936], [-1.547, -4.8681, -0.7203], [-0.7149, -10.7873, 2.9706], [-5.2763, -8.6553, 2.1288], [-5.6736, -2.942, -2.1263], [-2.5494, -8.6236, 1.3605], [-8.4431, -2.942, -1.6155], [-5.1534, -10.7872, 3.6151], [-1.8307, -8.812, 4.1605], [-0.9882, -10.7874, 0.5475], [-10.0157, -0.9996, -0.4761], [-5.3359, -4.8978, 2.2306], [-0.1206, -6.8531, 5.0831], [-2.5829, -4.8563, 1.4401], [-2.881, -6.8758, 5.9138], [-3.6038, -6.8186, 3.1766], [-1.8919, -4.9073, 4.2286], [-0.8264, -6.7882, 0.489], [-10.0714, -12.7702, -0.5163], [-10.796, -8.8315, -5.1315], [-5.5723, -10.7873, -2.2457], [-8.043, -8.873, -5.922], [-8.3327, -10.7873, -1.3915], [-9.1091, -10.7873, -4.1569], [-7.352, -8.822, -3.1335], [-0.5959, -2.942, 0.8917], [-10.0715, -8.8045, -0.5163], [-5.2761, -12.9192, 2.1289], [-5.5807, -6.8763, -2.279], [-2.5494, -12.9512, 1.3603], [-8.3411, -6.8535, -1.4482], [-9.0638, -6.9107, -4.1855], [-7.2906, -4.9175, -3.2015], [-0.8262, -14.7865, 0.489], [-10.0158, -4.8844, -0.4761], [0.1656, -8.7246, 2.1962], [-11.4159, -2.942, -1.5948], [-8.0332, -8.8697, 1.3883], [-3.049, -2.942, -1.39], [1.6743, -10.7873, 3.2281], [-7.2803, -8.9334, 4.1874], [-6.1894, -10.7873, 0.4488], [-4.6696, -0.9855, -0.4898], [0.1681, -4.9911, 2.331], [-5.5973, -6.9152, 5.1304], [-8.0431, -4.9394, 1.4793], [2.5984, -6.931, 5.9219], [1.9385, -6.9166, 3.1742], [-7.2838, -4.9339, 4.2043], [-6.3781, -6.8502, 0.4601], [-4.5557, -12.7794, -0.561], [-5.2919, -8.7383, -5.0311], [-11.0697, -10.7873, -2.1839], [-13.5032, -8.7899, -5.8828], [-2.8525, -10.7873, -1.5433], [-3.5899, -10.7873, -4.2228], [-12.7439, -8.7954, -3.1578], [-6.4491, -2.942, 0.5204], [-4.5556, -8.7953, -0.5609], [0.1656, -12.8501, 2.1962], [-11.0573, -6.814, -2.2317], [-8.0332, -12.7049, 1.3883], [-2.8617, -6.7983, -1.4402], [-3.5215, -6.8127, -4.1879], [-12.7404, -4.7959, -3.1747], [-6.3781, -14.7244, 0.4601], [-4.6696, -4.8984, -0.4898], [-2.9478, -10.7876, 2.7067]]}}}, {"form": 2, "energy, eV": {"r²SCAN": 0.05, "PBEsol": 0.01, "RPBE": 0.05}, "in r²SCAN": {"parts": [{"part": "Rh interstitial", "neighbours": {"Si": "1 at 2.18, 1 at 2.33, 1 at 2.63", "Rh": "1 at 2.26, 1 at 2.42, 1 at 2.50, 1 at 2.79"}}], "dumbbell": "Rh and Rh share Rh's site, 2.26 Å apart along about ⟨010⟩.", "other atoms far off any site, with that distance": [["Rh", 1.14]], "its vibrations' entropy over form 1's, with thermal expansion, in k": 1.1, "its share of these defects at 300 °C": 0.47}}, {"form": 3, "energy, eV": {"r²SCAN": 0.09, "PBEsol": 0.06, "RPBE": 0.08}, "in r²SCAN": {"parts": [{"part": "Rh interstitial", "neighbours": {"Si": "1 at 2.21, 2 at 2.36", "Rh": "1 at 2.32, 1 at 2.39, 2 at 2.63, 2 at 2.84"}}], "other atoms far off any site, with that distance": [["Rh", 0.88], ["Rh", 0.74], ["Rh", 0.69]], "its vibrations' entropy over form 1's, with thermal expansion, in k": 0.4, "its share of these defects at 300 °C": 0.1}}], "hops, with energies likewise": [{"hop": 1, "from form": 1, "to form": 3, "moves": ["Rh goes 0.84 Å along about ⟨100⟩"], "saddle, eV": {"r²SCAN": 0.13, "PBEsol": 0.09, "RPBE": 0.11}}, {"hop": 2, "from form": 2, "to form": 1, "moves": ["Rh goes 1.52 Å"], "saddle, eV": {"r²SCAN": 0.33, "PBEsol": 0.31, "RPBE": 0.3}, "r²SCAN Vineyard prefactor from form 1, THz": 4.4}, {"hop": 3, "from form": 3, "to form": 1, "moves": ["Rh goes 2.1 Å, from off the sites to Rh's site", "Rh goes 1.52 Å, from Rh's site to off the sites", "Rh goes 1.39 Å along about ⟨11-2⟩, from off the sites to Rh's site"], "saddle, eV": {"r²SCAN": 0.55, "PBEsol": 0.59, "RPBE": 0.52}, "r²SCAN Vineyard prefactor from form 1, THz": 20.0, "note": "To within 0.15 Å, its saddle is also that of hop 4, and they share its rate in the diffusion."}, {"hop": 4, "from form": 1, "to form": 1, "moves": ["Rh goes 2.18 Å, from Rh's site to Rh's site", "Rh goes 1.57 Å, from Rh's site to off the sites", "Rh goes 1.52 Å, from off the sites to Rh's site"], "saddle, eV": {"r²SCAN": 0.55, "PBEsol": 0.59, "RPBE": 0.52}, "r²SCAN Vineyard prefactor from form 1, THz": 20.0, "note": "To within 0.15 Å, its saddle is also that of hop 3, and they share its rate in the diffusion."}, {"hop": 5, "from form": 1, "to form": 2, "moves": ["Rh goes 1.65 Å along about ⟨-122⟩, from Rh's site to off the sites", "Rh goes 1.41 Å, from off the sites to Rh's site"], "saddle, eV": {"r²SCAN": 0.59, "PBEsol": 0.58, "RPBE": 0.55}, "r²SCAN Vineyard prefactor from form 1, THz": 6.6}, {"hop": 6, "from form": 2, "to form": 3, "moves": ["Rh goes 1.81 Å along about ⟨001⟩, from Rh's site to off the sites", "Rh goes 1.44 Å, from off the sites to Rh's site", "Rh goes 1.42 Å along about ⟨102⟩, from Rh's site to off the sites"], "saddle, eV": {"r²SCAN": 0.57, "PBEsol": 0.53, "RPBE": 0.53}, "r²SCAN Vineyard prefactor from form 1, THz": 14.0}, {"hop": 7, "from form": 2, "to form": 2, "moves": ["Rh goes 1.66 Å along about ⟨010⟩", "Rh goes 1.14 Å along about ⟨010⟩, from off the sites to Rh's site", "Rh goes 1.14 Å along about ⟨010⟩, from Rh's site to off the sites"], "saddle, eV": {"r²SCAN": 0.76, "PBEsol": 0.75, "RPBE": 0.72}}], "directions": {"along a": {"the hops in one period of r²SCAN's route, each in some orientation and sense": [6, 1, 2, 6, 1, 2], "limiting hop": {"r²SCAN": 6, "PBEsol": 6, "RPBE": 6}, "migration barrier, eV": {"r²SCAN": 0.57, "PBEsol": 0.53, "RPBE": 0.53, "spread": "0.04 eV, or 7% of their mean size"}, "activation energy, with its formation, eV": {"r²SCAN": 4.7, "PBEsol": 4.85, "RPBE": 4.34, "spread": "0.51 eV, or 11% of their mean size"}, "r²SCAN migration volume": -0.2, "rates": {"r²SCAN unstable mode, i THz": 1.1, "r²SCAN Vineyard prefactor from form 1, in the fixed cell, THz": 14.0, "prefactor with thermal expansion, as used, THz": 12.0, "log10 of the passages over one such saddle each way, per second, over the number of defects in the lowest form": {"100 °C": {"r²SCAN": 5.4, "PBEsol": 5.9, "RPBE": 5.9, "spread": 0.5}, "300 °C": {"r²SCAN": 8.1, "PBEsol": 8.4, "RPBE": 8.4, "spread": 0.3}, "400 °C": {"r²SCAN": 8.8, "PBEsol": 9.1, "RPBE": 9.1, "spread": 0.3}}}, "log10 of the defect's own diffusion coefficient at 300 °C, in cm²/s": {"r²SCAN": -7.0, "PBEsol": -6.9, "RPBE": -6.6}, "limiting saddle, in r²SCAN": {"moving atoms": [{"element": "Rh", "off the straight line": 0.37, "neighbours": {"Si": "1 at 2.24, 1 at 2.44, 1 at 2.56", "Rh": "1 at 2.29, 1 at 2.48, 1 at 2.50, 1 at 2.53"}, "Bader charge": -0.67, "Bader volume": 14.7}, {"element": "Rh", "off the straight line": 0.1, "neighbours": {"Si": "2 at 2.27, 1 at 2.58", "Rh": "1 at 2.29, 1 at 2.37, 1 at 2.57, 1 at 2.67, 1 at 2.69"}, "Bader charge": -0.72, "Bader volume": 14.6}, {"element": "Rh", "off the straight line": 0.15, "neighbours": {"Si": "2 at 2.35, 1 at 2.40, 1 at 2.92", "Rh": "1 at 2.50, 2 at 2.70, 1 at 2.79, 1 at 2.82"}, "Bader charge": -0.58, "Bader volume": 15.2}], "structure": {"elements, in order": "Si32Rh65", "positions": [[-1.18, -10.7208, 2.8925], [-4.2656, -8.8192, 4.4312], [-3.8927, -10.7944, 0.7524], [-6.7994, -0.9517, -0.885], [-1.2573, -6.8906, 2.8639], [-4.1675, -4.9297, 4.4611], [-3.9295, -6.831, 0.7485], [-6.9273, -12.7757, -0.7625], [-6.5688, -10.8518, -4.4571], [-9.406, -8.9019, -2.8216], [-3.9368, -2.9411, 0.8195], [-6.9547, -8.8265, -0.7439], [-6.6065, -6.8391, -4.4693], [-9.4472, -4.7635, -2.8988], [-3.8737, -14.7056, 0.8382], [-6.9804, -4.8683, -0.7408], [-6.6922, -10.782, 2.8864], [1.2676, -8.8085, 4.4611], [-9.4445, -10.7539, 0.7647], [-1.6253, -0.9904, -0.7359], [-6.6543, -6.8559, 2.8967], [1.1674, -5.0133, 4.4918], [-9.4027, -6.8814, 0.7779], [-1.5253, -12.7179, -0.8032], [-12.1655, -10.8059, -4.4509], [-4.6376, -8.8465, -2.8257], [-9.3756, -2.8581, 0.7571], [-1.74, -8.841, -0.6206], [-12.219, -6.8177, -4.4934], [-4.3651, -4.8335, -2.9288], [-9.4926, -14.6753, 0.6932], [-1.5205, -4.8716, -0.8011], [-5.3226, -8.8162, 2.2379], [-5.575, -2.851, -2.2155], [-2.5942, -8.7771, 1.5187], [-8.3176, -2.8967, -1.4536], [-3.559, -10.7393, 3.1388], [-1.8741, -8.8036, 4.1848], [-0.9235, -10.7627, 0.4707], [-10.1983, -0.9899, -0.6374], [-5.2924, -4.8692, 2.248], [-0.1279, -6.9161, 5.133], [-2.5847, -4.9158, 1.4165], [-2.858, -6.8882, 5.9483], [-3.6157, -6.8549, 3.1631], [-1.8181, -4.9376, 4.2191], [-0.8706, -6.8574, 0.4138], [-10.0527, -12.7369, -0.5057], [-10.7372, -8.8589, -5.1291], [-5.6116, -10.8712, -2.1511], [-7.9994, -8.8258, -5.8632], [-8.3075, -10.7872, -1.4191], [-8.9586, -10.7989, -4.183], [-7.1377, -8.8427, -3.1817], [-0.8621, -2.9545, 0.517], [-10.0475, -8.8215, -0.494], [-5.297, -12.7528, 2.3162], [-5.5923, -6.8151, -2.1799], [-2.59, -12.741, 1.4612], [-8.3199, -6.839, -1.4318], [-8.9765, -6.887, -4.1327], [-7.179, -4.8619, -3.1643], [-0.9096, -14.693, 0.5083], [-9.9367, -4.8268, -0.3721], [0.1406, -8.7863, 2.218], [-11.0691, -3.0505, -2.2702], [-8.0268, -8.8298, 1.4322], [-2.8687, -2.945, -1.4469], [1.8369, -10.7322, 3.1356], [-7.2742, -8.8328, 4.2185], [-6.278, -10.7995, 0.5407], [-4.4902, -0.9683, -0.4706], [0.0785, -5.0651, 2.1923], [-5.6073, -6.8052, 5.1054], [-7.9957, -4.8907, 1.4754], [2.6031, -6.8492, 5.9048], [1.8988, -6.8917, 3.1541], [-7.3724, -4.9133, 4.1737], [-6.3079, -6.8502, 0.5264], [-4.535, -12.747, -0.4952], [-5.2338, -8.8426, -5.1911], [-11.0241, -10.9651, -2.2495], [-13.5643, -8.6885, -6.2899], [-2.8737, -10.7533, -1.5554], [-3.8058, -11.0373, -4.2404], [-13.5472, -8.8988, -3.8038], [-6.3095, -2.9136, 0.5207], [-4.5464, -8.8259, -0.4612], [0.1039, -12.6273, 2.1523], [-11.6252, -8.4922, -2.6185], [-8.039, -12.7276, 1.4033], [-2.8838, -6.8853, -1.5282], [-3.7628, -6.6947, -4.3119], [-12.956, -4.8427, -3.236], [-6.2181, -14.6783, 0.5381], [-4.5835, -4.884, -0.5264], [5.3629, 1.6148, 5.1295]]}}}, "along b": {"the hops in one period of r²SCAN's route, each in some orientation and sense": [2, 2], "limiting hop": {"r²SCAN": 2, "PBEsol": 2, "RPBE": 2}, "migration barrier, eV": {"r²SCAN": 0.33, "PBEsol": 0.31, "RPBE": 0.3, "spread": "0.02 eV, or 8% of their mean size"}, "activation energy, with its formation, eV": {"r²SCAN": 4.46, "PBEsol": 4.63, "RPBE": 4.11, "spread": "0.52 eV, or 12% of their mean size"}, "r²SCAN migration volume": -0.4, "rates": {"r²SCAN unstable mode, i THz": 1.4, "r²SCAN Vineyard prefactor from form 1, in the fixed cell, THz": 4.4, "prefactor with thermal expansion, as used, THz": 3.6, "log10 of the passages over one such saddle each way, per second, over the number of defects in the lowest form": {"100 °C": {"r²SCAN": 8.1, "PBEsol": 8.4, "RPBE": 8.5, "spread": 0.4}, "300 °C": {"r²SCAN": 9.7, "PBEsol": 9.8, "RPBE": 9.9, "spread": 0.2}, "400 °C": {"r²SCAN": 10.1, "PBEsol": 10.2, "RPBE": 10.3, "spread": 0.2}}}, "log10 of the defect's own diffusion coefficient at 300 °C, in cm²/s": {"r²SCAN": -5.8, "PBEsol": -5.9, "RPBE": -5.5}, "limiting saddle, in r²SCAN": {"moving atoms": [{"element": "Rh", "off the straight line": 0.18, "neighbours": {"Si": "1 at 2.18, 1 at 2.37, 1 at 2.60", "Rh": "1 at 2.32, 1 at 2.36, 1 at 2.53, 1 at 2.71, 1 at 2.76, 1 at 2.84"}, "Bader charge": -0.75, "Bader volume": 14.8}], "structure": {"elements, in order": "Si32Rh65", "positions": [[-1.1333, -10.7359, 2.8948], [-4.257, -8.8338, 4.4167], [-3.9714, -10.8185, 0.8013], [-6.9959, -0.9616, -0.7659], [-1.2703, -6.8628, 2.8624], [-4.2437, -4.8832, 4.4439], [-3.9563, -6.8456, 0.7639], [-6.9605, -12.7981, -0.7681], [-6.6023, -10.8545, -4.4932], [-9.2454, -9.0162, -2.6955], [-3.9815, -2.911, 0.7964], [-6.9242, -8.8227, -0.7687], [-6.6586, -6.8435, -4.5179], [-9.4309, -4.7393, -2.9602], [-3.9445, -14.7386, 0.836], [-7.0047, -4.8962, -0.7424], [-6.725, -10.766, 2.8731], [1.2299, -8.7988, 4.437], [-9.4362, -10.765, 0.7523], [-1.464, -0.9952, -0.8107], [-6.6467, -6.854, 2.8992], [1.2427, -4.9652, 4.5131], [-9.3807, -6.8753, 0.7959], [-1.462, -12.7883, -0.7724], [-12.1896, -10.6962, -4.4301], [-4.7298, -8.8156, -2.9883], [-9.3165, -2.8688, 0.7684], [-1.5784, -8.8188, -0.7361], [-12.2758, -6.7833, -4.531], [-4.3791, -4.8615, -2.9294], [-9.3792, -14.7249, 0.7604], [-1.6187, -4.8216, -0.7478], [-5.3091, -8.8313, 2.2054], [-5.5871, -2.8831, -2.2183], [-2.5745, -8.7611, 1.4361], [-8.3088, -2.9399, -1.4953], [-3.5085, -10.7274, 3.1084], [-1.8594, -8.7974, 4.1955], [-0.8831, -10.7722, 0.5161], [-10.0074, -0.9869, -0.5649], [-5.3056, -4.8406, 2.2419], [-0.139, -6.873, 5.1083], [-2.5872, -4.9042, 1.4364], [-2.8618, -6.8669, 5.9098], [-3.6299, -6.8486, 3.1558], [-1.8693, -4.9255, 4.2146], [-0.8376, -6.8167, 0.445], [-10.0322, -12.751, -0.5367], [-10.6809, -8.9088, -5.2816], [-5.589, -10.9027, -2.1923], [-8.0044, -8.8228, -5.9617], [-8.296, -10.7911, -1.4016], [-8.9718, -10.7898, -4.2053], [-7.0979, -8.8347, -3.2419], [-0.8283, -2.9531, 0.4843], [-10.084, -8.8163, -0.4975], [-5.3101, -12.7502, 2.3148], [-5.6025, -6.798, -2.1675], [-2.5827, -12.795, 1.4421], [-8.3264, -6.8524, -1.4386], [-9.0146, -6.9157, -4.1367], [-7.1778, -4.8785, -3.1856], [-0.8299, -14.7252, 0.4805], [-9.9015, -4.8272, -0.3105], [0.1262, -8.7549, 2.2091], [-11.0613, -3.0066, -2.2765], [-8.038, -8.8268, 1.4136], [-2.8913, -2.8884, -1.4435], [1.7842, -10.7269, 3.1162], [-7.299, -8.8287, 4.1848], [-6.3135, -10.8117, 0.5288], [-4.61, -0.9546, -0.5407], [0.1105, -4.9922, 2.2545], [-5.5915, -6.863, 5.1122], [-7.9803, -4.9217, 1.5216], [2.5968, -6.8739, 5.9246], [1.9012, -6.8709, 3.1738], [-7.3145, -4.9069, 4.1945], [-6.3078, -6.8555, 0.5253], [-4.6259, -12.8356, -0.4546], [-5.2857, -8.8421, -5.2726], [-11.0922, -10.8154, -2.2609], [-13.4583, -8.8345, -5.8136], [-2.9081, -10.9869, -1.3331], [-3.7024, -10.8921, -4.2521], [-13.4436, -9.0529, -2.9239], [-6.3822, -2.9295, 0.499], [-4.5361, -8.8526, -0.5423], [0.1416, -12.7331, 2.1723], [-11.2454, -8.1904, -2.925], [-8.0679, -12.7457, 1.4306], [-2.9011, -6.8025, -1.4317], [-3.6811, -6.8728, -4.2022], [-13.0, -4.7958, -3.2396], [-6.3363, -14.7378, 0.5347], [-4.6002, -4.8483, -0.5009], [5.3045, 1.8441, 5.1835]]}}}, "along c": {"the hops in one period of r²SCAN's route, each in some orientation and sense": [3, 1, 3, 1], "limiting hop": {"r²SCAN": 3, "PBEsol": 5, "RPBE": 4}, "migration barrier, eV": {"r²SCAN": 0.55, "PBEsol": 0.58, "RPBE": 0.52, "spread": "0.06 eV, or 11% of their mean size"}, "activation energy, with its formation, eV": {"r²SCAN": 4.69, "PBEsol": 4.9, "RPBE": 4.33, "spread": "0.57 eV, or 12% of their mean size"}, "r²SCAN migration volume": 0.4, "rates": {"r²SCAN unstable mode, i THz": 1.4, "r²SCAN Vineyard prefactor from form 1, in the fixed cell, THz": 20.0, "modes too soft to be harmonic, which count as 1.0 THz, with a slightly unstable one negative": [0.5], "prefactor with thermal expansion, as used, THz": 24.0, "prefactor in a method with another limiting hop or lowest form, from r²SCAN's vibrations of those, with thermal expansion, as used, THz": {"PBEsol": 7.6, "RPBE": 25.0}, "log10 of the passages over one such saddle each way, per second, over the number of defects in the lowest form": {"100 °C": {"r²SCAN": 6.0, "PBEsol": 5.0, "RPBE": 6.4, "spread": 1.4}, "300 °C": {"r²SCAN": 8.5, "PBEsol": 7.8, "RPBE": 8.8, "spread": 1.0}, "400 °C": {"r²SCAN": 9.3, "PBEsol": 8.5, "RPBE": 9.5, "spread": 1.0}}}, "log10 of the defect's own diffusion coefficient at 300 °C, in cm²/s": {"r²SCAN": -6.2, "PBEsol": -6.6, "RPBE": -6.0}, "limiting saddle, in r²SCAN": {"moving atoms": [{"element": "Rh", "off the straight line": 0.25, "neighbours": {"Si": "1 at 2.20, 1 at 2.62, 1 at 2.65", "Rh": "2 at 2.34, 1 at 2.43, 1 at 2.83, 1 at 2.86"}, "Bader charge": -0.49, "Bader volume": 14.6}, {"element": "Rh", "off the straight line": 0.24, "neighbours": {"Si": "1 at 2.28, 1 at 2.43, 1 at 2.50, 1 at 2.54", "Rh": "1 at 2.35, 1 at 2.51, 1 at 2.55, 1 at 2.74, 2 at 2.91"}, "Bader charge": -0.71, "Bader volume": 14.8}, {"element": "Rh", "off the straight line": 0.19, "neighbours": {"Si": "1 at 2.26, 1 at 2.28, 1 at 2.47", "Rh": "1 at 2.34, 1 at 2.55, 1 at 2.64, 1 at 2.72"}, "Bader charge": -0.79, "Bader volume": 15.3}], "structure": {"elements, in order": "Si32Rh65", "positions": [[-1.1711, -10.8274, 2.933], [-4.229, -8.8387, 4.4233], [-3.9752, -10.696, 0.7404], [-6.9361, -0.981, -0.8095], [-1.2267, -6.8599, 2.884], [-4.2744, -4.921, 4.421], [-4.064, -6.8331, 0.7859], [-6.9438, -12.7571, -0.7727], [-6.6852, -10.8106, -4.4682], [-9.791, -8.8488, -2.9111], [-3.9429, -2.7878, 0.8417], [-7.1024, -8.866, -0.8034], [-6.9657, -6.8684, -4.7055], [-9.7211, -4.8655, -2.9174], [-3.9574, -14.6958, 0.727], [-7.5751, -4.7541, -0.6863], [-6.7186, -10.8107, 2.8763], [1.2502, -8.8249, 4.4303], [-9.4864, -10.8735, 0.7907], [-1.4673, -0.9362, -0.7884], [-6.4977, -6.8117, 3.0895], [1.2868, -4.9213, 4.4654], [-9.3863, -6.8877, 0.786], [-1.5248, -12.7331, -0.7546], [-12.0934, -10.8163, -4.5099], [-4.0537, -8.9122, -2.8543], [-9.4762, -2.8991, 0.8294], [-1.447, -8.8252, -0.7768], [-11.8938, -6.8353, -4.4204], [-4.227, -4.9966, -2.9438], [-9.3666, -14.7315, 0.7329], [-1.5008, -4.9212, -0.771], [-5.3136, -8.8341, 2.1959], [-5.5692, -3.0568, -2.2064], [-2.6096, -8.76, 1.3675], [-8.3788, -2.8143, -1.5202], [-3.5618, -10.7635, 3.0973], [-1.8179, -8.8383, 4.1616], [-0.8906, -10.8043, 0.5489], [-10.0514, -0.9807, -0.5233], [-5.2648, -4.9901, 2.0991], [-0.0849, -6.8569, 5.0476], [-2.4274, -4.9377, 1.626], [-2.8307, -6.8917, 5.9086], [-3.6074, -6.8891, 3.1723], [-1.8911, -4.9145, 4.2428], [-0.8147, -6.8408, 0.5216], [-10.0423, -12.776, -0.5327], [-10.7742, -8.8917, -5.1951], [-5.6161, -10.7854, -2.2661], [-8.0329, -8.7738, -5.9387], [-8.3417, -10.8281, -1.4419], [-9.0871, -10.8358, -4.2037], [-7.4416, -8.878, -3.1976], [-0.8997, -2.9603, 0.5014], [-10.0254, -8.8499, -0.489], [-5.3254, -12.6778, 2.2099], [-5.4674, -7.1309, -3.0342], [-2.6047, -12.778, 1.439], [-8.3852, -6.9128, -1.4807], [-9.2243, -6.868, -4.1951], [-7.3616, -4.9307, -3.1806], [-0.8272, -14.7008, 0.4604], [-10.0009, -4.874, -0.4824], [0.1536, -8.8306, 2.2528], [-11.045, -2.9416, -2.2863], [-8.1105, -9.1206, 1.5143], [-2.77, -2.701, -1.5365], [1.8149, -10.8475, 3.2339], [-7.2557, -8.8066, 4.1248], [-6.306, -10.7922, 0.4702], [-4.6029, -0.948, -0.5659], [0.201, -4.8988, 2.291], [-5.5444, -6.878, 5.1831], [-8.0658, -4.7476, 1.57], [2.613, -6.8603, 5.8866], [1.9995, -6.875, 3.0963], [-7.2518, -4.8721, 4.2249], [-6.8725, -7.0013, 0.8425], [-4.5664, -12.7233, -0.5408], [-5.2856, -8.8569, -5.1237], [-11.0362, -10.8001, -2.2117], [-13.4643, -8.9168, -5.9793], [-2.8804, -10.7077, -1.4119], [-3.562, -10.7792, -4.1374], [-12.6468, -8.8378, -3.1962], [-6.2828, -2.993, 0.4356], [-4.769, -8.7187, -0.5542], [0.1692, -12.8339, 2.2471], [-11.0681, -6.8422, -2.1597], [-8.0275, -12.6977, 1.4194], [-2.8607, -6.9868, -1.4684], [-3.3059, -6.9075, -4.3709], [-12.7877, -4.9157, -3.127], [-6.3288, -14.7043, 0.5185], [-3.8919, -4.6655, -0.4439], [-0.3035, 1.8961, 6.3214]]}}}}, "for reference, copper's vacancy, calculated alike": {"migration barrier, eV": {"r²SCAN": 0.81, "PBEsol": 0.82, "RPBE": 0.69}, "activation energy, with its formation, eV": {"r²SCAN": 1.96, "PBEsol": 2.07, "RPBE": 1.68}}, "run_times": ["r²SCAN relaxation of the crystal, and its stresses in each functional, in our DFT code (12 atoms): 176 s on 16 vCPUs (AMD EPYC).", "r²SCAN relaxation in our DFT code (96 atoms): 24 s on 16 vCPUs (AMD EPYC).", "r²SCAN single point, with a search for lower electronic states, in our DFT code (96 atoms): 372 s on 16 vCPUs (AMD EPYC).", "PBEsol single point, with a search for lower electronic states, in our DFT code (96 atoms): 232 s on 16 vCPUs (AMD EPYC).", "RPBE single point, with a search for lower electronic states, in our DFT code (96 atoms): 174 s on 16 vCPUs (AMD EPYC).", "r²SCAN vibrations in our DFT code, 8 runs (96 to 97 atoms): 31 to 1,190 s each on one H200.", "search for forms and paths on a learned potential (97 atoms): 3,401 s on 16 vCPUs (AMD EPYC).", "r²SCAN single points on proposed structures in our DFT code, 4 runs (97 atoms): 71 to 434 s each on 16 vCPUs (AMD EPYC).", "r²SCAN relaxation in our DFT code, 6 runs (97 atoms): 10 to 17 s each on one H200.", "r²SCAN climbing-image elastic band in our DFT code, 10 runs (97 atoms): 31 to 79 s each on one H200.", "r²SCAN single point, with a search for lower electronic states, in our DFT code, 10 runs (97 atoms): 19 to 29 s each on one H200.", "PBEsol single point, with a search for lower electronic states, in our DFT code, 10 runs (97 atoms): 12 to 21 s each on one H200.", "RPBE single point, with a search for lower electronic states, in our DFT code, 10 runs (97 atoms): 13 to 21 s each on one H200."]}